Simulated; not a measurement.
{"series": "Adsorption of compounds of Al on amorphous InGaZnO₄ with 6.9 OH per nm², beyond DFT", "what_changes": "the ligands", "about": "These values are gathered from the members' own records, and the series may have further members that aren't given here. A pair of members is compared in the methods that have both. The methods disagree on it if two put it in opposite orders, each by more than any stated margin, and it's otherwise too close to tell if one is within that margin. Signs are counted likewise. A percentage is null where the mean size is within the margin. Agreement between methods doesn't show that they're right.", "quantities": [{"quantity": "adsorption energy, in eV", "methods_and_checks": ["Plane-wave PAW DFT, with one adsorbate in a periodic slab's cell. A learned potential proposed the poses, r²SCAN+rVV10 relaxed the best, and the other functionals took its lowest structure, which they relaxed again on metals and left as it was elsewhere, so another form may be lower in them. Each value is for the lowest structure found in which the adsorbate stays whole, counted from the clean slab and the free adsorbate, and is negative for binding. A member that reacted in every start, or in effect in its lowest structure, is missing. Reactions weren't searched for and no barrier was calculated, so a member with no remark on a lower product may be only metastable too. Members can also differ in their cell, as each one's coverage shows, and unlike surfaces in their slab's thickness and in how fully they're ended. The methods beyond DFT are single points on r²SCAN+rVV10's structures. The RPA takes the whole slab and PBEsol's orbitals, and rSE adds renormalised single excitations. A CCSD(T)-corrected value is RPA+rSE's on the slab, or failing that r²SCAN+rVV10's, plus CCSD(T)'s difference from it on a capped cluster."], "members": [{"member": "AlCl3", "note": "0.9 per nm²; Al bonded to the surface's O at 1.74 Å, hydrogen-bonded, with 1 Ga–O bond of the slab opened; counted from a metastable form of the clean slab; counted from the monomer, though its vapour can be largely dimers; in r²SCAN+rVV10 its class is unchecked against measurements; in RPA+rSE its class is unchecked against measurements", "RPA+rSE": -2.85, "RPA": -2.57, "r²SCAN+rVV10": -2.96, "rev-vdW-DF2": -2.52, "RPBE-D3": -2.3, "HSE06-D3": -2.92, "ωB97M-V": -2.97}, {"member": "AlMe2Cl", "note": "0.9 per nm²; Al bonded to the surface's O at 1.82 Å, hydrogen-bonded, with 2 Zn–O bonds of the slab opened; counted from a metastable form of the clean slab; counted from the monomer, though its vapour can be largely dimers; in r²SCAN+rVV10 its class is unchecked against measurements; in RPA+rSE its class is unchecked against measurements", "RPA+rSE": -2.12, "RPA": -2.0, "r²SCAN+rVV10": -2.31, "rev-vdW-DF2": -1.96, "RPBE-D3": -1.86, "HSE06-D3": -2.35, "ωB97M-V": -2.27}, {"member": "AlMe3", "note": "0.9 per nm²; Al bonded to the surface's O at 1.89 Å; counted from a metastable form of the clean slab; counted from the monomer, though its vapour can be largely dimers; the search also met a lower product of a reaction, at -2.96 eV in r²SCAN+rVV10; in r²SCAN+rVV10 its class is unchecked against measurements; in RPA+rSE its class is unchecked against measurements", "RPA+rSE": -1.74, "RPA": -1.59, "r²SCAN+rVV10": -1.85, "rev-vdW-DF2": -1.58, "RPBE-D3": -1.47, "HSE06-D3": -1.87, "ωB97M-V": -1.78}], "agreement": {"margin": 0.05, "all methods": {"on_each_member's_sign": {"agree": 3, "disagree": 0}, "on_each_pair's_order": {"agree": 3, "disagree": 0}}, "RPA against RPA+rSE": {"on_each_member's_sign": {"agree": 3, "disagree": 0}, "on_each_pair's_order": {"agree": 3, "disagree": 0}, "mean_difference": 0.183, "mean_absolute_difference_as_percent_of_the_mean_size": 8.2, "mean_absolute_difference_in_changes_between_members_as_percent_of_their_mean_size": 14.4}, "r²SCAN+rVV10 against RPA+rSE": {"on_each_member's_sign": {"agree": 3, "disagree": 0}, "on_each_pair's_order": {"agree": 3, "disagree": 0}, "mean_difference": -0.137, "mean_absolute_difference_as_percent_of_the_mean_size": 6.1, "mean_absolute_difference_in_changes_between_members_as_percent_of_their_mean_size": 7.2}, "rev-vdW-DF2 against RPA+rSE": {"on_each_member's_sign": {"agree": 3, "disagree": 0}, "on_each_pair's_order": {"agree": 3, "disagree": 0}, "mean_difference": 0.217, "mean_absolute_difference_as_percent_of_the_mean_size": 9.7, "mean_absolute_difference_in_changes_between_members_as_percent_of_their_mean_size": 15.3}, "RPBE-D3 against RPA+rSE": {"on_each_member's_sign": {"agree": 3, "disagree": 0}, "on_each_pair's_order": {"agree": 3, "disagree": 0}, "mean_difference": 0.36, "mean_absolute_difference_as_percent_of_the_mean_size": 16.1, "mean_absolute_difference_in_changes_between_members_as_percent_of_their_mean_size": 26.1}, "HSE06-D3 against RPA+rSE": {"on_each_member's_sign": {"agree": 3, "disagree": 0}, "on_each_pair's_order": {"agree": 3, "disagree": 0}, "mean_difference": -0.143, "mean_absolute_difference_as_percent_of_the_mean_size": 6.4, "mean_absolute_difference_in_changes_between_members_as_percent_of_their_mean_size": 14.4}, "ωB97M-V against RPA+rSE": {"on_each_member's_sign": {"agree": 3, "disagree": 0}, "on_each_pair's_order": {"agree": 3, "disagree": 0}, "mean_difference": -0.103, "mean_absolute_difference_as_percent_of_the_mean_size": 4.6, "mean_absolute_difference_in_changes_between_members_as_percent_of_their_mean_size": 9.9}}}]}